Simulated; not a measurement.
{"series": "Ordered monolayers: R = butyl; bare MgO(100); 3.25 molecules per nm²", "what_changes": "the head", "about": "These values are gathered from the members' own records, and the series may have further members that aren't given here. A pair of members is compared in the methods that have both. The methods disagree on it if two put it in opposite orders, each by more than any stated margin, and it's otherwise too close to tell if one is within that margin. Signs are counted likewise. A percentage is null where the mean size is within the margin. Agreement between methods doesn't show that they're right.", "quantities": [{"quantity": "the energy of the equation, per molecule, in eV", "methods_and_checks": ["Plane-wave PAW DFT in VASP 6.6.1, at 0 K with no vibrations. rev-vdW-DF2 relaxed the structures, and r²SCAN+rVV10, optB88-vdW and BEEF-vdW are single points on those. These calculations missed our marks against measured monolayers, as their changes of work function are off by 69 to 87%, mostly too negative, and their energies are unchecked. A second, harder search of 55 random layers found a packing over 0.1 eV lower for 3 of them, by up to 0.3 eV (16%). It moved their changes of work function, which depend strongly on the packing, by about 0.14 eV (12%) on average, and by up to 1.6 eV."], "members": [{"member": "R–COOH → RCOO* + H*", "rev-vdW-DF2": -1.73, "r²SCAN+rVV10": -1.95, "optB88-vdW": -1.99, "BEEF-vdW": -1.52}, {"member": "R–NH₂ → RNH₂*", "rev-vdW-DF2": -0.92, "r²SCAN+rVV10": -1.03, "optB88-vdW": -1.12, "BEEF-vdW": -0.65}, {"member": "R–OH → RO* + H*", "note": "Protons moved as it relaxed. In each cell the molecules have given 1 to the face, where by the equation they give 2. The values are of the relaxed structure.", "rev-vdW-DF2": -1.04, "r²SCAN+rVV10": -1.15, "optB88-vdW": -1.23, "BEEF-vdW": -0.75}, {"member": "R–PO(OH)₂ → RPO₃H* + H*", "rev-vdW-DF2": -2.54, "r²SCAN+rVV10": -2.81, "optB88-vdW": -2.83, "BEEF-vdW": -2.2}, {"member": "R–SH → RS* + H*", "note": "Protons moved as it relaxed. In each cell the molecules have given 1 to the face, where by the equation they give 2. The values are of the relaxed structure.", "rev-vdW-DF2": -0.79, "r²SCAN+rVV10": -0.91, "optB88-vdW": -0.97, "BEEF-vdW": -0.49}, {"member": "R–SO₃H → RSO₃* + H*", "rev-vdW-DF2": -2.3, "r²SCAN+rVV10": -2.57, "optB88-vdW": -2.57, "BEEF-vdW": -2.08}], "agreement": {"margin": 0.1, "all methods": {"on_each_member's_sign": {"agree": 6, "disagree": 0}, "on_each_pair's_order": {"agree": 14, "disagree": 0, "too_close_to_tell": 1}}, "r²SCAN+rVV10 against rev-vdW-DF2": {"on_each_member's_sign": {"agree": 6, "disagree": 0}, "on_each_pair's_order": {"agree": 15, "disagree": 0}, "mean_difference": -0.183, "mean_absolute_difference_as_percent_of_the_mean_size": 11.8, "mean_absolute_difference_in_changes_between_members_as_percent_of_their_mean_size": 10.2}, "optB88-vdW against rev-vdW-DF2": {"on_each_member's_sign": {"agree": 6, "disagree": 0}, "on_each_pair's_order": {"agree": 15, "disagree": 0}, "mean_difference": -0.232, "mean_absolute_difference_as_percent_of_the_mean_size": 14.9, "mean_absolute_difference_in_changes_between_members_as_percent_of_their_mean_size": 6.3}, "BEEF-vdW against rev-vdW-DF2": {"on_each_member's_sign": {"agree": 6, "disagree": 0}, "on_each_pair's_order": {"agree": 14, "disagree": 0, "too_close_to_tell": 1}, "mean_difference": 0.272, "mean_absolute_difference_as_percent_of_the_mean_size": 17.5, "mean_absolute_difference_in_changes_between_members_as_percent_of_their_mean_size": 6.7}}}, {"quantity": "the change of work function, in eV", "methods_and_checks": ["Plane-wave PAW DFT in VASP 6.6.1, at 0 K with no vibrations. rev-vdW-DF2 relaxed the structures, and r²SCAN+rVV10, optB88-vdW and BEEF-vdW are single points on those. These calculations missed our marks against measured monolayers, as their changes of work function are off by 69 to 87%, mostly too negative, and their energies are unchecked. A second, harder search of 55 random layers found a packing over 0.1 eV lower for 3 of them, by up to 0.3 eV (16%). It moved their changes of work function, which depend strongly on the packing, by about 0.14 eV (12%) on average, and by up to 1.6 eV."], "members": [{"member": "R–COOH → RCOO* + H*", "rev-vdW-DF2": 0.73, "r²SCAN+rVV10": 0.81, "optB88-vdW": 0.74, "BEEF-vdW": 0.84}, {"member": "R–NH₂ → RNH₂*", "rev-vdW-DF2": -1.1, "r²SCAN+rVV10": -1.1, "optB88-vdW": -1.11, "BEEF-vdW": -1.09}, {"member": "R–OH → RO* + H*", "note": "Protons moved as it relaxed. In each cell the molecules have given 1 to the face, where by the equation they give 2. The values are of the relaxed structure.", "rev-vdW-DF2": -0.05, "r²SCAN+rVV10": 0.0, "optB88-vdW": -0.05, "BEEF-vdW": 0.01}, {"member": "R–PO(OH)₂ → RPO₃H* + H*", "rev-vdW-DF2": 0.99, "r²SCAN+rVV10": 1.09, "optB88-vdW": 1.0, "BEEF-vdW": 1.1}, {"member": "R–SH → RS* + H*", "note": "Protons moved as it relaxed. In each cell the molecules have given 1 to the face, where by the equation they give 2. The values are of the relaxed structure.", "rev-vdW-DF2": 0.55, "r²SCAN+rVV10": 0.59, "optB88-vdW": 0.56, "BEEF-vdW": 0.61}, {"member": "R–SO₃H → RSO₃* + H*", "rev-vdW-DF2": 0.84, "r²SCAN+rVV10": 0.94, "optB88-vdW": 0.84, "BEEF-vdW": 0.94}], "agreement": {"margin": 0.3, "all methods": {"on_each_member's_sign": {"agree": 5, "disagree": 0, "too_close_to_tell": 1}, "on_each_pair's_order": {"agree": 10, "disagree": 0, "too_close_to_tell": 5}}, "r²SCAN+rVV10 against rev-vdW-DF2": {"on_each_member's_sign": {"agree": 5, "disagree": 0, "too_close_to_tell": 1}, "on_each_pair's_order": {"agree": 10, "disagree": 0, "too_close_to_tell": 5}, "mean_difference": 0.0617, "mean_absolute_difference_as_percent_of_the_mean_size": 8.7, "mean_absolute_difference_in_changes_between_members_as_percent_of_their_mean_size": 5.3}, "optB88-vdW against rev-vdW-DF2": {"on_each_member's_sign": {"agree": 5, "disagree": 0, "too_close_to_tell": 1}, "on_each_pair's_order": {"agree": 10, "disagree": 0, "too_close_to_tell": 5}, "mean_difference": 0.00333, "mean_absolute_difference_as_percent_of_the_mean_size": 0.9, "mean_absolute_difference_in_changes_between_members_as_percent_of_their_mean_size": 1.1}, "BEEF-vdW against rev-vdW-DF2": {"on_each_member's_sign": {"agree": 5, "disagree": 0, "too_close_to_tell": 1}, "on_each_pair's_order": {"agree": 10, "disagree": 0, "too_close_to_tell": 5}, "mean_difference": 0.075, "mean_absolute_difference_as_percent_of_the_mean_size": 10.6, "mean_absolute_difference_in_changes_between_members_as_percent_of_their_mean_size": 5.2}}}]}